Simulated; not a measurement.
{"formula": "RaHAt", "space_group": "P4/nmm", "property": "relaxed structure and formation energy", "method": {"name": "r²SCAN+rVV10", "program": "our DFT code", "known_error": "On compounds with a large volume per atom in our tests, it missed measured formation enthalpies by 0.06 eV per atom and volumes by 1.7% on average."}, "notes": ["A learned potential took the relaxation's first steps, and DFT finished it. No distortion of lower symmetry was looked for, except any that an order of spins or orbitals brings, so the crystal may be unstable against one.", "The values with spin–orbit coupling rest on a further run, with no atom moved. All the others leave it out. In our tests on six compounds, our DFT code and VASP differed by 0.01 eV per atom on average in the coupling's effect on the formation energy.", "The hull is built from a list of measured and predicted phases of these elements, in the same method. Most of those were relaxed by a learned potential and then loosely by DFT, which in a few left the potential's cell as it was.", "The formation energy leaves out zero-point energy, which matters with so much hydrogen.", "The formation energy is relative to bcc Ra, H₂ molecules and solid At₂ (a calculated form, as the solid has never been made).", "Our list of phases has no other structure of this formula, so none was compared.", "Nearly all the compounds of At and Ra from which the hull is built are copies of like elements' compounds, so a missing competing phase is likelier than usual.", "Spin–orbit coupling, left out unless a result names it, is strong in At. In our r²SCAN tests it raised four astatides' formation energies by 0.2 eV per At atom, lowered KAtF₄'s by as much, and narrowed the astatides' gaps by up to 0.9 eV.", "The gap in r²SCAN+rVV10 is typically 20 to 30% too narrow, by our tests.", "With spin–orbit coupling a gap in r²SCAN+rVV10 is usually too narrow, so it needn't be nearer the real one than the gap without."], "values": {"formation_energy_eV_per_atom": -1.263, "energy_above_hull_meV_per_atom": 0, "band_gap_eV": 3.22, "gap_is_direct": true, "least_direct_gap_eV": 3.22, "density_g_per_cm3": 7.49, "volume_Å3_per_atom": 32.3, "magnetic_order": "none", "formation_energy_with_spin_orbit_eV_per_atom": -1.191, "band_gap_with_spin_orbit_eV": 2.69, "least_direct_gap_with_spin_orbit_eV": 2.69, "dimensions_of_bonding": 3, "is_polar": false, "nearest_neighbours_Å": {"Ra–H": 2.81, "H–At": 3.68}, "neighbours": {"Ra": "4 H at 2.81 Å and 5 At (4 at 3.75 and 1 at 3.91 Å) [1 more At at 4.08 Å]", "H": "4 Ra at 2.81 Å", "At": "4 H at 3.68 Å and 5 Ra (4 at 3.75 and 1 at 3.91 Å)"}, "lowest_mixture_of_other_formulas": [{"formula": "Ra2H3At", "space_group": "P-3m1", "share_of_atoms": 0.667, "formation_energy_eV_per_atom": -0.923, "structure_is_by_analogy": true}, {"formula": "RaAt2", "space_group": "Pnma", "share_of_atoms": 0.333, "formation_energy_eV_per_atom": -1.79, "structure_is_by_analogy": true}], "energy_above_that_mixture_meV_per_atom": -51}, "structure": {"origin_choice": 2, "cell": {"a": 4.925, "c": 7.991}, "sites": [["Ra", "2c", 0.25, 0.25, 0.1682], ["H", "2a", 0.75, 0.25, 0], ["At", "2c", 0.25, 0.25, 0.6574]], "relaxed_in": "r²SCAN+rVV10", "before_relaxation": {"source": "a guess, made by putting other elements into another crystal's structure, with its cell estimated from like compounds, by learned potentials and a fit to DFT's volumes", "space_group": "P4/nmm", "origin_choice": 2, "cell": {"a": 4.856, "c": 8.832}, "sites": [["Ra", "2c", 0.25, 0.25, 0.1603], ["H", "2a", 0.75, 0.25, 0], ["At", "2c", 0.25, 0.25, 0.6528]]}}, "notes_on_the_results": {"notes": ["Through its 4 H, Ra shares a face with 1 At, edges with 4 Ra and 4 At, and corners with 4 Ra (Ra–H–Ra 123°) and 4 At. Through its 4 H, At shares a face with 1 Ra, edges with 4 Ra and 4 At, and corners with 4 Ra and 4 At (At–H–At 84°).", "The relaxed crystal is itself among the listed phases, one built by analogy with a form of BaHI.", "Astatine and radium have no stable isotopes, so this crystal is radioactive.", "No moments survive from a start with parallel spins.", "The band gap is direct, at Z."]}, "run_times": {"relaxation_and_ground_state": ["The learned potential PET-MAD, first guess at the structure, which DFT may not use (6 atoms): 13 s on 4 vCPUs (Intel Xeon).", "Our DFT code, r²SCAN+rVV10 single point, 3 runs (6 atoms): from 19 s (36 k-points) to 44 s (75 k-points, spin-polarised) on 4 vCPUs (Intel Xeon), summing to 93 s.", "Our DFT code, r²SCAN+rVV10 relaxation, 2 runs (6 atoms, 75 k-points): 39 s (2 steps) and 6.6 min (26 steps) on 4 vCPUs (Intel Xeon).", "Our DFT code, r²SCAN+rVV10 single point with band energies, 2 runs (6 atoms, 75 k-points): 25 s (bands at 16 k-points) and 35 s (bands at 60 k-points) on 4 vCPUs (Intel Xeon).", "Our DFT code, r²SCAN+rVV10+SOC single point with band energies (6 atoms, 36 k-points, bands at 10 k-points): 1.7 min on 4 vCPUs (Intel Xeon).", "Our DFT code, r²SCAN+rVV10+SOC single point with band energies (6 atoms, 36 k-points, with a search for the band edges over many further k-points): 90 s on 16 vCPUs (Intel Xeon).", "Together these used 71 vCPU-minutes."]}}